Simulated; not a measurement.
{"title": "Ag dissolved in Ta₄N₅", "series": ["Ag in conducting nitrides, between the sites", "Ag in conducting nitrides, on a metal's site", "Ag in conducting nitrides, on a non-metal's site", "Guests in Ta₄N₅, between the sites", "Guests in Ta₄N₅, on the N site", "Guests in Ta₄N₅, on the Ta site"], "method": "Plane-wave PAW DFT in our DFT code, in a neutral periodic cell of the ideal crystal, of fixed size, at 0 K, with no zero-point energy or spin–orbit coupling. The learned potential PET-MAD-S 1.6 proposed starting structures, and gives none of the values. r²SCAN relaxed them with quicker settings: a 2×2×2 k-mesh, a smearing of 0.2 eV, coarser grids, larger cores for a host's late metals, and plane waves that fade out around 390 eV. r²SCAN's energies are single points at those structures, on a 5×5×5 mesh (interpolated from a coarser one) with that cutoff at 510 eV and a search for lower electronic and magnetic states, and are extrapolated from a smearing of 0.1 eV to none. PBEsol, RPBE and optB86b-vdW gave single points on the coarse mesh, with spin only where r²SCAN has moments and with those structures stretched to each one's own lattice, and take r²SCAN's correction for the mesh. Tantalum has 13 valence electrons.", "definitions": "A solution energy is that of putting one guest atom in the crystal, and is positive where that costs energy. The guest comes from face-centred cubic Ag. A removed host atom goes to a reservoir at either of two limits. Each is where the host meets that pure element (body-centred cubic Ta; N₂ gas) or, if that comes first, where the other element's vacancies cost nothing. Each method has its own limits, which are named as in r²SCAN. These are outer bounds, which ignore antisites, the host's other compounds and any that the guest would form. A relaxation volume is by how much the defect would swell the crystal at a fixed shape (which the bulk modulus also assumes), from the cell's pressure. The strain energy is roughly what that swelling would take off the solution energy, and hasn't been taken off. A route's highest saddle includes the making of any vacancy, and so is its activation energy in equilibrium, along its easiest direction. Routes and sites that aren't listed aren't compared, and may be lower.", "known_errors": "These solution energies haven't been checked against measurements. Interstitials' barriers in compounds haven't been checked against measurements. In tests, a final mesh 1.6 times as dense moved 9 solution energies by 0.03 eV on average (0.9% of their size, and 0.06 eV at most). Cells of twice the size moved 15 solution energies by 0.05 eV on average (1.4% of their size, and 0.19 eV at most). VASP in our DFT code's place moved 9 solution energies by 0.01 eV on average (0.3% of their size, and 0.03 eV at most).", "doubts": ["Some of these results are doubtful; see the notes after them."], "host": {"name": "Ta₄N₅", "structure": "rock salt with ordered vacancies on a fifth of the metal sites", "space_group": "I4/m (87)", "r²SCAN lattice constants, Å": [6.864, 6.864, 4.267], "r²SCAN bulk modulus, GPa": 311, "supercell": "135 sites, at least 12.6 Å from their images", "formation energy, eV per atom": {"r²SCAN": -1.26, "PBEsol": -1.26, "RPBE": -0.89, "optB86b-vdW": -1.26}, "r²SCAN mean Bader charges, e": {"Ta": 2.19, "N": -1.75}, "r²SCAN chemical potentials, in eV from the pure elements'": {"Ta-rich": {"Ta": 0.0, "N": -2.27}, "N-rich (where Ta vacancies cost nothing)": {"Ta": -1.96, "N": -0.7}}}, "sites": {"on the Ta site": {"solution energy, eV": {"against pure Ta": {"r²SCAN": 5.07, "PBEsol": 5.58, "RPBE": 4.99, "optB86b-vdW": 5.39}, "Ta-rich": {"r²SCAN": 5.07, "PBEsol": 5.58, "RPBE": 4.99, "optB86b-vdW": 5.39}, "N-rich (where Ta vacancies cost nothing)": {"r²SCAN": 3.11, "PBEsol": 2.75, "RPBE": 3.23, "optB86b-vdW": 2.83}}, "agreement": "r²SCAN, PBEsol, RPBE and optB86b-vdW put its value against pure Ta from 4.99 to 5.58 eV, a spread of 12% of r²SCAN's value.", "in r²SCAN": {"guest's nearest atoms' distances, Å": {"N": [2.11, 2.32, 2.32, 2.32, 2.34, 2.56]}, "guest's Bader charge, e": 0.57, "guest's Bader volume, Å³": 13.4, "guest's moment, μB": 0.0, "relaxation volume, Å³": 6.0, "those distances in the perfect crystal, Å": {"N": [2.07, 2.14, 2.14, 2.17, 2.2, 2.21]}, "guest's distance from the site, Å": 0.26, "largest move of a host atom, Å": 0.3, "strain energy of the fixed cell, eV": 0.02, "atoms around the guest (x y z from it, Å)": "N 0.66 2.01 0.00; N -0.09 -0.50 -2.26; N -2.26 0.50 0.00; N -0.09 -0.50 2.26; N 2.04 -1.14 0.00; N -0.74 -2.45 0.00; Ta 2.62 0.93 0.00; Ta -1.32 2.47 0.01; Ta -2.17 0.20 -2.10; Ta -2.17 0.20 2.11; Ta 2.06 -1.01 -2.07; Ta 2.06 -1.01 2.07; Ta -0.86 -2.44 -2.04; Ta -0.86 -2.44 2.04; Ta 1.31 -3.20 0.00"}}, "on the N site": {"solution energy, eV": {"against pure N": {"r²SCAN": 5.16, "PBEsol": 4.9, "RPBE": 4.54, "optB86b-vdW": 4.97}, "Ta-rich": {"r²SCAN": 2.9, "PBEsol": 2.63, "RPBE": 2.93, "optB86b-vdW": 2.7}, "N-rich (where Ta vacancies cost nothing)": {"r²SCAN": 4.46, "PBEsol": 4.9, "RPBE": 4.35, "optB86b-vdW": 4.74}}, "agreement": "r²SCAN, PBEsol, RPBE and optB86b-vdW put its value against pure N from 4.54 to 5.16 eV, a spread of 12% of r²SCAN's value.", "in r²SCAN": {"guest's nearest atoms' distances, Å": {"N": [2.36, 2.36, 2.4, 2.42, 2.93], "Ta": [2.67, 2.68, 2.73, 2.74]}, "guest's Bader charge, e": -0.13, "guest's Bader volume, Å³": 15.1, "guest's moment, μB": 0.0, "relaxation volume, Å³": 7.4, "those distances in the perfect crystal, Å": {"Ta": [2.14, 2.14, 2.17, 2.2, 2.21]}, "guest's distance from the site, Å": 1.46, "largest move of a host atom, Å": 0.16, "strain energy of the fixed cell, eV": 0.04, "atoms around the guest (x y z from it, Å)": "N 0.71 -0.19 -2.24; N 0.72 -0.19 2.24; N 1.40 1.95 0.00; N 0.07 -2.42 0.00; Ta -1.31 0.56 2.26; Ta -1.31 0.56 -2.26; Ta -0.78 2.62 0.00; Ta -2.08 -1.78 0.00; N 2.81 -0.83 0.00; Ta -0.01 -2.14 2.21; Ta -0.01 -2.14 -2.22; Ta 1.48 1.73 -2.23; Ta 1.48 1.73 2.23; N -2.09 -1.54 -2.10; N -2.09 -1.54 2.10; N -0.58 2.57 -2.12; N -0.58 2.57 2.13", "each Wyckoff site's energy over the lowest, with the quicker settings, eV": [["2b", 0.7], ["8h", 0.0]]}}, "added, as an interstitial": {"solution energy, eV": {"r²SCAN": 4.45, "PBEsol": 4.37, "RPBE": 4.62, "optB86b-vdW": 4.33}, "agreement": "r²SCAN, PBEsol, RPBE and optB86b-vdW put it from 4.33 to 4.62 eV, a spread of 7% of r²SCAN's value.", "in r²SCAN": {"form": "The guest lies off the sites, 2.13 Å from the nearest.", "guest's nearest atoms' distances, Å": {"N": [2.29, 2.29, 2.33, 2.33, 2.34, 2.34]}, "guest's Bader charge, e": 0.5, "guest's Bader volume, Å³": 12.7, "guest's moment, μB": 0.0, "relaxation volume, Å³": 10.3, "atoms around the guest (x y z from it, Å)": "N 0.00 0.00 2.29; N 0.00 0.00 -2.29; N -2.23 0.69 0.00; N -0.68 -2.23 0.00; N 0.69 2.23 0.00; N 2.23 -0.69 0.00; Ta -1.96 0.74 2.22; Ta -0.74 -1.96 2.23; Ta 1.96 -0.74 -2.23; Ta -0.74 -1.96 -2.23; Ta -1.96 0.74 -2.23; Ta 0.75 1.96 2.23; Ta 0.75 1.97 -2.23; Ta 1.97 -0.74 2.23; Ta -2.80 -1.54 0.00; Ta 1.55 -2.80 0.00; Ta -1.54 2.80 0.00; Ta 2.80 1.54 0.00", "strain energy of the fixed cell, eV": 0.07}}}, "compared": {"Ta-rich": {"lowest of these sites": {"r²SCAN": "N site", "PBEsol": "N site", "RPBE": "N site", "optB86b-vdW": "N site"}, "each route's highest saddle over the guest on its lowest site, eV": {"as an interstitial": {"r²SCAN": 5.52, "PBEsol": 6.19, "RPBE": 5.51, "optB86b-vdW": 5.84}}}, "N-rich (where Ta vacancies cost nothing)": {"lowest of these sites": {"r²SCAN": "Ta site", "PBEsol": "Ta site", "RPBE": "Ta site", "optB86b-vdW": "Ta site"}, "each route's highest saddle over the guest on its lowest site, eV": {"as an interstitial": {"r²SCAN": 5.3, "PBEsol": 6.07, "RPBE": 5.21, "optB86b-vdW": 5.71}}}}, "notes_on_the_results": {"doubts": ["The route as an interstitial has doubts, which its own record lists."]}, "run_times": ["r²SCAN relaxation of the perfect supercell, in our DFT code (135 atoms): 188 s on 16 vCPUs (AMD EPYC).", "r²SCAN single points at the full cutoff, on the fine mesh with a search for lower electronic states, and on the coarse mesh, in our DFT code, 6 runs (135 to 136 atoms): 647 to 2,507 s each on 16 vCPUs (AMD EPYC, Intel Xeon).", "single points in PBEsol, RPBE, optB86b-vdW, in our DFT code, 4 runs (135 to 136 atoms): 196 to 775 s each on 8 vCPUs (AMD EPYC, Intel Xeon).", "relaxations of a reference crystal or molecule in each functional, in our DFT code, 8 runs (1 to 9 atoms): 5 to 170 s each on 8 vCPUs (AMD EPYC).", "a search for single sites' forms with the learned potential PET-MAD-S 1.6, which only proposes structures, 2 runs (135 atoms): 108 to 590 s each on 4 vCPUs (AMD EPYC).", "r²SCAN relaxations of one site, in our DFT code, 2 runs (135 atoms): 304 to 578 s each on 8 vCPUs (Intel Xeon).", "a search for forms and paths with the learned potential PET-MAD-S 1.6, which only proposes structures, 2 runs (136 atoms): 4,504 to 6,044 s each on 8 vCPUs (AMD EPYC).", "a stretch of the search for the lowest path, which is many r²SCAN relaxations and elastic bands, in our DFT code, 13 runs (136 atoms): 162 to 5,384 s each on 16 vCPUs (AMD EPYC, Intel Xeon).", "a search for forms and paths with the learned potential PET-OMat-S 1.0, which only proposes structures (136 atoms): 5,275 s on 8 vCPUs (Intel Xeon).", "single points in HSE06, in our DFT code (136 atoms): 62 s on one H100."]}